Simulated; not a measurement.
{"property": "nucleation of a metal on a surface: a small cluster, flat against heaped", "metal": "Ta", "atoms": 6, "substrate": "bare α-Al₂O₃(0001)", "series": ["Ta clusters on bare α-Al₂O₃(0001), by the number of atoms", "Clusters of 6 atoms on bare α-Al₂O₃(0001), by the metal", "Clusters of 6 Ta atoms, by the substrate"], "slab": "The slab was cut from the bulk crystal, with 4 Al–O₃–Al layers, of which the lowest is held. Its back is bare and relaxed. Its cell has 140 atoms.", "method": "Plane-wave PAW DFT, with a dipole correction, a 2×2 k-mesh and 0.03 eV of Gaussian smearing, from which the energies are extrapolated to none. r²SCAN+rVV10 (cutoff 570 eV) chose the structures. PBEsol (510 eV) and rev-vdW-DF2 (510 eV) relaxed those again wherever they give a value, with no wider search. All are on r²SCAN+rVV10's lattice. HSE06+D3(BJ) (510 eV) gives single points on r²SCAN+rVV10's structures. In the DFT code each final energy had a search for lower electronic states with collinear spins, which doesn't try every magnetic order. There is no spin–orbit, zero-point or thermal term, and no vibrations were calculated. The free atom is in each method's lowest state, which needn't be the real atom's.", "search": "The learned potentials PET-MAD-S v1.6.0 and PET-OMat-S v1.0.0 (with D3) and a third one relaxed 490 random, grown and altered starts, and any that split or came within 4.3 Å of its periodic image was dropped. r²SCAN+rVV10 at 450 eV on a 1×1 k-mesh shifted off Γ began to relax 23 of their low structures, and went on with 5, of which 3 had the full settings. A potential also chose some of the relaxations' steps, but every structure here ends on DFT's own forces (at most 0.06 eV/Å, or 0.08 in the other relaxed methods).", "definitions": "A cluster is heaped if an atom sits on top of others, or stands over 1.2 Å above one and clearly further from the slab, so an upright one counts. Any other is called flat, and can be tilted, puckered or even three-dimensional. Either may be a saddle. One under which a bond of the slab has parted counts apart, as reacted. Reactions, alloying and defects weren't searched for. But for their difference, the energies are of the lower of flat and heaped, and a positive binding is a gain.", "known_errors": "This method missed our own marks against measurements. In r²SCAN+rVV10, dimers' binding on metals had a median error of 47% (0.09 eV; always guessing the measured median gives 34%), too strong in 6 of 14, with the right sign in 10 of 11 changes over 0.1 eV. Lone atoms' binding, nearly all on metals, had a median error of 26% (0.53 eV; always guessing the measured median gives 15%), too strong in 21 of 26, with the right sign in 48 of 62 changes over 0.1 eV. Whether the flat cluster of six is the lower gave the observed wetting in 50 of 59 pairs, and wrongly said 'wets' in 9 and 'does not wet' in 0, while guessing that metals alone are wetted gets 50. No nitride, silica or passivated face was among these. A search of twice the effort from another seed, on 25 random pairs of this sort, ended over 0.1 eV lower for 8 of 129 structures and as much higher for 1 (by at most 1.2 eV, or 11% of that one's binding against free atoms). It found 6 forms that the first hadn't, and missed 3. With a denser mesh (and a metal one layer thicker) or a wider sheet, the binding per atom of 12 clusters of four against free atoms moved by at most 0.09 eV (2%). Heaped less flat moved by at most 0.11 eV (10% of its mean size), but for one case whose new search missed the lowest heap, by 2.0 eV.", "doubts": ["Some of these results are doubtful; see the notes after them."], "note": "Its flat form's atoms differ in height by 1.5 Å, so that form isn't a level layer.", "energies_eV": {"heaped less flat, for the whole cluster (positive if flat is lower)": {"r²SCAN+rVV10": 0.28, "PBEsol": 0.01, "rev-vdW-DF2": -0.07, "HSE06+D3(BJ)": 0.55}, "binding per atom, against lone adatoms": {"r²SCAN+rVV10": 2.23, "PBEsol": 2.55, "rev-vdW-DF2": 2.32, "HSE06+D3(BJ)": 2.26}, "binding of the last atom, against a lone adatom": {"r²SCAN+rVV10": 3.04, "PBEsol": 3.02, "rev-vdW-DF2": 2.69}, "energy per atom over the bulk metal": {"r²SCAN+rVV10": 2.27, "PBEsol": 2.32, "rev-vdW-DF2": 2.18}, "binding per atom, against free atoms": {"r²SCAN+rVV10": 6.03, "PBEsol": 6.61, "rev-vdW-DF2": 6.07, "HSE06+D3(BJ)": 5.93}, "binding against two clusters, of 4 and 2 atoms": {"r²SCAN+rVV10": 3.96, "PBEsol": 4.18, "rev-vdW-DF2": 3.8, "HSE06+D3(BJ)": 4.3}, "binding against two clusters, of 3 and 3 atoms": {"r²SCAN+rVV10": 3.91, "PBEsol": 3.97, "rev-vdW-DF2": 3.71}}, "agreement_on_the_sign": {"heaped less flat, for the whole cluster (positive if flat is lower)": "the methods disagree", "binding per atom, against lone adatoms": "all 4 methods agree"}, "structures_in_r²SCAN+rVV10": {"surface_cell_ang": [[12.58, 0.0], [-6.29, 10.89]], "flat": {"shape": "three-dimensional", "raised_atoms": 0, "distances_between_neighbours_ang": [2.65, 2.66, 2.67, 2.67, 2.68, 2.68, 2.69, 2.7, 2.7], "each_atom's_nearest_in_the_slab_ang": ["O 2.18, O 2.22, O 2.33", "O 2.16, O 2.24, O 2.31", "Al 2.70", "Al 2.73", "Al 2.70", "O 2.18, O 2.20, O 2.33"], "heights_over_the_clean_slab's_highest_atom_but_H_ang": [1.53, 1.52, 3.02, 3.04, 3.05, 1.52], "largest_move_of_a_slab_atom_but_H_ang": 0.62, "bader_charge_e": 0.98, "atoms'_Hirshfeld_moments_muB": [0.6, 0.8, 0.1, 0.4, 0.5, 0.6], "moment_of_the_cell_muB": 4.0, "highest_filled_and_lowest_empty_level_on_the_mesh_from_the_vacuum_eV": [-3.89, -3.27], "binding_within_the_cluster_lifted_off_and_frozen_eV": 22.31, "binding_of_that_frozen_cluster_to_the_slab_eV": 13.88, "distance_to_its_periodic_image_ang": 8.5, "atoms_from_its_middle_ang": ["Ta -1.67 1.90 -0.75", "Ta 2.48 0.51 -0.76", "Ta -1.52 -0.30 0.74", "Ta 0.50 1.45 0.76", "Ta 1.02 -1.15 0.77", "Ta -0.81 -2.41 -0.76"], "nearest_slab_atoms_ang": ["O 1.57 -0.38 -2.51", "O -1.12 -1.15 -2.51", "O -0.42 1.57 -2.51", "O 0.49 -3.02 -2.44", "O -2.87 1.11 -2.45", "O 2.42 1.98 -2.45", "O 4.05 0.05 -2.40", "O -2.00 -3.50 -2.44", "O -2.03 3.51 -2.40", "Al -2.66 -0.54 -1.69", "Al 1.81 -2.02 -1.66", "Al 0.88 2.60 -1.68", "Al 2.66 0.54 -3.74", "Al -1.76 2.06 -3.75", "Al -0.89 -2.57 -3.76", "Al -1.77 -5.15 -1.82"]}, "heaped": {"shape": "three-dimensional", "raised_atoms": 2, "distances_between_neighbours_ang": [2.46, 2.57, 2.58, 2.59, 2.73, 2.73, 2.74, 2.76, 2.77, 2.78, 2.87, 3.07], "each_atom's_nearest_in_the_slab_ang": ["O 2.31", "O 2.14, O 2.22, O 2.38", "Al 3.79", "Al 3.85", "Al 2.77", "O 2.16, O 2.25, O 2.41"], "heights_over_the_clean_slab's_highest_atom_but_H_ang": [1.93, 1.51, 3.89, 3.92, 3.18, 1.53], "largest_move_of_a_slab_atom_but_H_ang": 0.51, "atoms'_Hirshfeld_moments_muB": [0.0, 0.1, -0.9, -0.4, -0.4, -0.7], "moment_of_the_cell_muB": -2.0, "highest_filled_and_lowest_empty_level_on_the_mesh_from_the_vacuum_eV": [-3.69, -3.1], "binding_within_the_cluster_lifted_off_and_frozen_eV": 26.81, "binding_of_that_frozen_cluster_to_the_slab_eV": 9.11, "distance_to_its_periodic_image_ang": 8.8, "atoms_from_its_middle_ang": ["Ta -0.52 -1.25 -0.73", "Ta 2.09 -0.11 -1.15", "Ta 1.13 -1.03 1.23", "Ta -1.46 -0.16 1.26", "Ta 0.50 1.37 0.52", "Ta -1.74 1.19 -1.13"], "nearest_slab_atoms_ang": ["O 1.30 -1.01 -2.93", "O -0.62 1.00 -2.97", "O 2.15 1.35 -2.82", "O -3.15 0.54 -2.76", "O -1.36 -1.67 -2.84", "O 3.77 -0.57 -2.77", "O -2.24 2.89 -2.76", "Al 0.64 2.06 -2.15", "Al -2.93 -1.13 -2.16", "Al 1.56 -2.67 -2.16", "Al 2.44 -0.06 -4.16", "Al -2.01 1.49 -4.14", "Al -0.25 -0.58 -3.81", "Al 5.11 0.46 -2.25", "O 0.28 -3.66 -2.81"]}}, "states_in_HSE06+D3(BJ)": {"flat": {"moment_of_the_cell_muB": 4.0, "highest_filled_and_lowest_empty_level_on_the_mesh_from_the_vacuum_eV": [-4.0, -3.02]}, "heaped": {"moment_of_the_cell_muB": -2.0, "highest_filled_and_lowest_empty_level_on_the_mesh_from_the_vacuum_eV": [-3.77, -2.85]}, "clean slab": {"band_edges_from_the_vacuum_on_a_3x3_mesh_through_Gamma_eV": [-7.36, -1.19]}, "D3's_part_of_heaped_less_flat_which_can_jump_with_coordination_eV": 0.36}, "lone_adatom": {"binding_against_the_free_atom_eV": {"r²SCAN+rVV10": 3.8, "PBEsol": 4.06, "rev-vdW-DF2": 3.75, "HSE06+D3(BJ)": 3.67}, "in_r²SCAN+rVV10": {"each_atom's_nearest_in_the_slab_ang": ["O 2.08, O 2.15, O 2.15"], "heights_over_the_clean_slab's_highest_atom_but_H_ang": [1.36], "largest_move_of_a_slab_atom_but_H_ang": 0.6, "bader_charge_e": 0.73, "atoms'_Hirshfeld_moments_muB": [1.3], "moment_of_the_cell_muB": 1.0, "highest_filled_and_lowest_empty_level_on_the_mesh_from_the_vacuum_eV": [-4.2, -3.07]}}, "free_atom's_unpaired_electrons": {"r²SCAN+rVV10": 3.0, "PBEsol": 3.0, "rev-vdW-DF2": 3.0, "HSE06+D3(BJ)": 3.0}, "bulk_metal_cohesive_energy_eV": {"r²SCAN+rVV10": 8.3, "PBEsol": 8.93, "rev-vdW-DF2": 8.26}, "clean_slab_in_r²SCAN+rVV10": {"band_edges_from_the_vacuum_on_a_3x3_mesh_through_Gamma_eV": [-6.64, -1.28]}, "other_runs": "Those of the lone adatom, the clean slab and the other references are in this pair's record of two atoms, and each smaller cluster's in its own.", "notes_on_the_results": {"doubts": ["The program questioned the state or energy of the flat cluster in HSE06+D3(BJ) (changed_filling)."]}, "run_times": ["relaxations with a learned potential, and not DFT, 5 runs (146 atoms): 1 to 34 s each on one shared H100.", "search for a cluster's structures on the learned potential PET-MAD-S v1.6.0 (146 atoms): 1,315 s on 8 vCPUs (AMD EPYC).", "search for a cluster's structures on the learned potential PET-OMat-S v1.0.0 (146 atoms): 937 s on 8 vCPUs (AMD EPYC).", "r²SCAN+rVV10 points of a first look at a cluster, in the DFT code, 10 runs (146 atoms): 220 to 699 s each on 8 vCPUs (AMD EPYC).", "r²SCAN+rVV10 points of a first look at a cluster (first steps chosen on PET-MAD-S v1.6.0, corrected to them), in the DFT code, 6 runs (146 atoms): 335 to 662 s each on 8 vCPUs (AMD EPYC).", "r²SCAN+rVV10 points of a first look at a cluster (first steps chosen on PET-OMat-S v1.0.0, corrected to them), in the DFT code, 7 runs (146 atoms): 353 to 682 s each on 8 vCPUs (AMD EPYC).", "r²SCAN+rVV10 points that relax a cluster (first steps chosen on PET-MAD-S v1.6.0, corrected to them), in the DFT code (146 atoms): 349 s on 8 vCPUs (AMD EPYC).", "r²SCAN+rVV10 points that relax a cluster, in the DFT code, 3 runs (146 atoms): 289 to 771 s each on 8 vCPUs (AMD EPYC).", "r²SCAN+rVV10 points that relax a cluster (first steps chosen on PET-OMat-S v1.0.0, corrected to them), in the DFT code (146 atoms): 426 s on 8 vCPUs (AMD EPYC).", "r²SCAN+rVV10 points that relax a cluster, with the search for lower states (first steps chosen on PET-MAD-S v1.6.0, corrected to them), in the DFT code (146 atoms): 3,508 s on 16 vCPUs (AMD EPYC).", "r²SCAN+rVV10 points that relax a cluster, with the search for lower states, in the DFT code (146 atoms): 1,133 s on 16 vCPUs (AMD EPYC).", "r²SCAN+rVV10 points that relax a cluster, with the search for lower states (first steps chosen on PET-OMat-S v1.0.0, corrected to them), in the DFT code (146 atoms): 1,528 s on 16 vCPUs (AMD EPYC).", "PBEsol points that relax a cluster, with the search for lower states (first steps chosen on PET-MAD-S v1.6.0, corrected to them), in the DFT code (146 atoms): 787 s on 16 vCPUs (Intel Xeon).", "rev-vdW-DF2 points that relax a cluster, with the search for lower states (first steps chosen on PET-MAD-S v1.6.0, corrected to them), in the DFT code (146 atoms): 1,487 s on 16 vCPUs (AMD EPYC).", "HSE06+D3(BJ) single point of a cluster on its slab, with the search for lower states, in the DFT code, 2 runs (146 atoms): 96 to 195 s each on one H200.", "r²SCAN+rVV10 single points of a cluster lifted off its slab, with the search for lower states, in the DFT code, 2 runs (6 atoms): 435 to 2,047 s each on 8 vCPUs (AMD EPYC).", "PBEsol points that relax a cluster, with the search for lower states (first steps chosen on PET-OMat-S v1.0.0, corrected to them), in the DFT code (146 atoms): 689 s on 16 vCPUs (AMD EPYC).", "rev-vdW-DF2 points that relax a cluster, with the search for lower states (first steps chosen on PET-OMat-S v1.0.0, corrected to them), in the DFT code (146 atoms): 691 s on 16 vCPUs (AMD EPYC)."]}